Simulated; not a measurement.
{"film": "amorphous In–Zn oxide (In:Zn = 1:1)", "defect": "one added Cl", "series": "Added Cl atoms in amorphous In–Zn oxide (In:Zn = 1:1), from site to site", "method": "Plane-wave PAW DFT in our DFT code, at the one k-point (¼, ¼, ¼) and at the film's own fixed lattice. r²SCAN found the structures, with the middle of a smooth cutoff at 330 eV in the searches and then at 540 eV. HSE06, DD-PBE0 and HISS are single points at those structures, at 510 eV. DD-PBE0 has 1/ε∞ = 0.248 of exact exchange, by the film's calculated ε∞, and HISS is a double range-separated hybrid. An even number of electrons was relaxed without spin, and then tested for a lower magnetic state in r²SCAN, but not in the hybrids. \"HSE06, relaxed\" is no single point, but has each structure converged again in HSE06. At each charge DFT relaxed starting structures about the site. Where a first round of those gave a form of the wanted sort, with an even number of electrons, a learned potential proposed more. The lowest form of that sort was taken, which needn't be the lowest in the cell. Where hops were searched, it then settled, step by step, into any lower minimum that it reaches with its charge kept, either over less than 0.2 eV or, if that minimum is no hop away, by a way no higher than its lowest hop. The film wasn't annealed about it. Only the ion Cl⁻ was searched, between the film's atoms or in the place of an O that it pushes out. The first starts lay within about 3.5 Å of the chosen O, and were followed wherever they relaxed to. A hop moves the defect by over 1.5 Å, or changes which anions are bonded to each other. It keeps its charge all the way, and in r²SCAN has a barrier back of at least 0.15 eV. Ways on which the charge leaves for a band weren't aimed at, and don't count. A move of under 2.5 Å counts only if the ion both loses a metal and gains one. Changing places with an O was hardly searched. A hop may only cross the void that it's in, and leaving that can take several times as much, so the lowest doesn't show how mobile it is. A hop's barrier is r²SCAN's highest saddle over the start, with no zero-point energy or correction for images. Where it has several, those within 0.1 eV of that one were tested too, and some lower ones, as where its prefactor is large. Its rate adds the waiting time over any of them that lengthens the wait by a quarter or more in some method. An untested one may still be the slowest. A rate is along that one way, and counts no time in any minimum but the start. A hop's end may fall further. A single hop may be undone, so these aren't the activation energies of diffusion. Climbing-image nudged elastic bands (NEBs) ran towards the likeliest neighbouring minima. A saddle was sought at each hump, and any that converged was relaxed down both sides, until saddles, or NEBs with no hump, joined the two ends, or a few rounds had run. The lowest hops found are given, with each sort of end in turn. Rates are from harmonic transition-state theory with quantum modes and no thermal expansion, times Skodje and Truhlar's tunnelling factor for a parabolic barrier. A prefactor is one saddle's rate divided by exp(−barrier/kT), so it includes the zero-point energy, which the barrier leaves out. Every method's rate has r²SCAN's prefactor, in which any other mode within 15 cm⁻¹ of zero counts as 15. The modes are the whole cell's, at the lower cutoff. Structures and charges are r²SCAN's. A way that was still unjoined after a few rounds of NEBs was dropped, unless those put it under every joined hop, in which case more were run. In, Ga and Zn count as bonded to O, F or N within 2.65, 2.35 and 2.5 Å, and to Cl within 0.35 more. Two anions are bonded within 2.1 Å, or 2.3 with Cl. A metal's count of O leaves out an added O₂. Its bond to O is broken or made if it passes that length by 0.15 Å on both sides.", "film's_making": "The film is modelled by 7 cubic, periodic and stoichiometric cells of 162 atoms, with no surface and no hydrogen of their own. A learned potential cooled each from a melt, at 10 K/ps from 1,900 to 700 K, at no pressure. 5 more of this film's cells were dropped for beginning to crystallise. r²SCAN relaxed the cells to zero pressure, though a cube keeps a shear stress of about 1 GPa, and aged them: it put a vacancy (neutral, and +2) or a proton at each O, or a hydride beside each metal atom, relaxed, undid that and relaxed again, and kept any form that was over 0.04 eV lower with no O–O or metal–metal bond. A wider search can still find lower ones. A sputtered or ALD film isn't made so, and its structure may differ.", "known_errors": "At 14 sites of seven such defects in two compositions, r²SCAN's search was repeated with about twice the starts and paths. Two, of F and Cl in an O's place, found lower starts and hadn't ended. Of the others' 14 lowest barriers, eight stayed within 0.05 eV, and six fell, by 3 to 23%, so a lower hop is often missed. Converged again in cells four times as large, in r²SCAN at the lower cutoff, 13 barriers moved by 0.06 eV (root mean square; 4% of their mean), and one of them by about 20%. Another, which moves 26 atoms, didn't converge there. At the same structures, 94 r²SCAN barriers, none of them O₂'s, differed in VASP by 0.05 eV (root mean square; 4% of their mean), and the oxide ion's by 9%. Against the RPA at the same structures, 131 barriers of F, Cl, N₂ and the oxide ion differed by 8% in r²SCAN, 4% in HSE06, 5% in DD-PBE0 and 14% in HISS (root mean squares, over their mean of 1.3 eV). These defects' prefactors weren't tested, and nor was the harmonic approximation.", "lab_check": "We know of no measured barrier or rate that is surely this defect's, so these values are unchecked.", "cell": {"atoms": "In36 Zn36 O90", "side_Å": 12.77, "film's_density_g/cm³": 6.32}, "site": "cell 2, site 135, an O that was chosen at random, apart from its cell's others", "charges": [{"charge": "−1", "start": {"it_is": "a chloride ion", "its_anions": [{"atom": "Cl", "its_metals_(and_how_many_O_each_has)": "In at 2.59 Å (5 O), Zn at 2.73 Å (4 O), Zn at 2.74 Å (4 O), In at 2.85 Å (4 O)", "Bader_charge_e": -0.7}]}, "search": "21 relaxations at neighbouring places, 15 NEBs and 14 saddles, some of which may be the same", "hops": [{"hop": "Cl moves to another place", "its_move_Å": 3.07, "its_metals": {"kept": "In", "lost": "InZn2", "gained": "InZn3"}, "saddles_on_the_way": 1, "film's_change": {"furthest_move": "Cl by 3.07 Å", "move_over_0.5_Å": "1 Cl and 2 O", "bonds_broken": "2 Zn–O", "bonds_made": "1 In–O"}, "saddle": {"its_unstable_mode_moves_most": "Cl", "its_anions": [{"atom": "Cl", "its_metals_(and_how_many_O_each_has)": "Zn at 2.36 Å (3 O), In at 2.55 Å (5 O)", "Bader_charge_e": -0.69}], "atoms_within_3.5_Å_of_the_moving_Cl_xyz": "Cl 0.00 0.00 0.00; Zn 0.85 0.12 2.20; In -2.47 0.06 0.62; O 1.83 0.26 -2.20; O 2.55 -0.46 1.40; O -2.55 0.16 -1.47; Zn 0.37 1.57 -2.68; In 3.08 0.44 -0.49; O -2.39 -2.12 1.01; O -2.20 0.52 2.54; O -0.18 -1.35 3.19; O 0.39 1.81 2.93; Zn -1.74 -0.86 -2.89", "imaginary_wavenumber_cm⁻¹": 44}, "end": {"it_is": "a chloride ion", "its_anions": [{"atom": "Cl", "its_metals_(and_how_many_O_each_has)": "Zn at 2.55 Å (4 O), Zn at 2.69 Å (4 O), Zn at 2.71 Å (4 O), In at 2.78 Å (5 O), In at 2.95 Å (4 O)", "Bader_charge_e": -0.7}]}, "end_over_the_start_eV": {"r²SCAN": 0.36, "HSE06": 0.4, "DD-PBE0": 0.4, "HISS": 0.38, "HSE06, relaxed": 0.41}, "barrier_eV": {"r²SCAN": 0.7, "HSE06": 0.85, "DD-PBE0": 0.85, "HISS": 0.96, "HSE06, relaxed": 0.85}, "barrier's_range_across_methods": {"eV": 0.25, "percent_of_their_mean": 30}, "zero-point_change_eV": -0.02, "rates": {"100 °C": {"prefactor_THz": 2.0, "log10_of_the_rate_per_second": {"r²SCAN": 2.8, "HSE06": 0.8, "DD-PBE0": 0.8, "HISS": -0.6, "HSE06, relaxed": 0.8}, "range_in_decades": 3.4}, "250 °C": {"prefactor_THz": 1.9, "log10_of_the_rate_per_second": {"r²SCAN": 5.5, "HSE06": 4.1, "DD-PBE0": 4.1, "HISS": 3.1, "HSE06, relaxed": 4.0}, "range_in_decades": 2.5}, "400 °C": {"prefactor_THz": 1.9, "log10_of_the_rate_per_second": {"r²SCAN": 7.0, "HSE06": 5.9, "DD-PBE0": 5.9, "HISS": 5.1, "HSE06, relaxed": 5.9}, "range_in_decades": 1.9}}}, {"hop": "Cl moves to another place", "its_move_Å": 2.93, "its_metals": {"kept": "none", "lost": "In2Zn2", "gained": "In2Zn2"}, "saddles_on_the_way": 2, "film's_change": {"furthest_move": "Cl by 2.93 Å", "move_over_0.5_Å": "1 Cl, 3 O, 1 In and 2 Zn", "bonds_broken": "2 In–O and 2 Zn–O", "bonds_made": "3 In–O and 2 Zn–O"}, "saddle": {"its_unstable_mode_moves_most": "O", "its_anions": [{"atom": "Cl", "its_metals_(and_how_many_O_each_has)": "In at 2.61 Å (5 O), Zn at 2.77 Å (4 O)", "Bader_charge_e": -0.71}], "moving_O's_metals": "Zn at 1.83 Å (4 O), In at 2.00 Å (4 O)", "atoms_within_3.5_Å_of_the_moving_O_xyz": "O 0.00 0.00 0.00; Zn -1.61 -0.26 0.84; In 0.84 -0.03 -1.81; Zn 1.53 1.88 0.69; O 1.96 0.47 1.95; O -1.67 1.55 1.72; O 1.78 1.79 -1.39; Zn -1.45 2.58 0.04; O 2.50 -1.20 -1.13; Cl -1.49 -2.12 -1.73; Zn 0.52 -3.20 0.40; In 3.18 -0.67 0.78; O -2.07 -2.07 1.69; O 0.33 3.41 0.44", "imaginary_wavenumber_cm⁻¹": 119}, "end": {"it_is": "a chloride ion", "its_anions": [{"atom": "Cl", "its_metals_(and_how_many_O_each_has)": "Zn at 2.31 Å (3 O), In at 2.63 Å (4 O), Zn at 2.79 Å (4 O), In at 2.97 Å (4 O)", "Bader_charge_e": -0.69}]}, "end_over_the_start_eV": {"r²SCAN": 0.52, "HSE06": 0.59, "DD-PBE0": 0.6, "HISS": 0.58, "HSE06, relaxed": 0.59}, "barrier_eV": {"r²SCAN": 0.96, "HSE06": 1.04, "DD-PBE0": 1.04, "HSE06, relaxed": 1.04}, "barrier's_range_across_methods": {"eV": 0.17, "percent_of_their_mean": 17}, "zero-point_change_eV": -0.02, "other_saddles_that_slow_it": [{"over_r²SCAN's_highest_eV": {"r²SCAN": -0.02, "HSE06": 0.08, "DD-PBE0": 0.08, "HISS": 0.24}, "imaginary_wavenumber_cm⁻¹": 76, "zero-point_change_eV": -0.06, "prefactor_THz": {"100 °C": 34.0, "250 °C": 28.0, "400 °C": 26.0}}], "rates": {"100 °C": {"prefactor_THz": 24.0, "log10_of_the_rate_per_second": {"r²SCAN": 0.2, "HSE06": -1.7, "DD-PBE0": -1.8, "HISS": -5.1, "HSE06, relaxed": -1.7}, "range_in_decades": 5.3}, "250 °C": {"prefactor_THz": 24.0, "log10_of_the_rate_per_second": {"r²SCAN": 3.9, "HSE06": 2.5, "DD-PBE0": 2.5, "HISS": 0.1, "HSE06, relaxed": 2.6}, "range_in_decades": 3.8}, "400 °C": {"prefactor_THz": 24.0, "log10_of_the_rate_per_second": {"r²SCAN": 5.9, "HSE06": 4.9, "DD-PBE0": 4.9, "HISS": 3.1, "HSE06, relaxed": 4.9}, "range_in_decades": 2.9}}, "notes": ["Its rates count the other saddle given too, while the barrier and the prefactor beside them are those of r²SCAN's highest alone. A height over it is from single points at both saddles, as the search left them, with spin tested only at a narrow gap. Relaxed HSE06 takes HSE06's."]}], "barriers_of_the_other_hops_that_were_found,_in_r²SCAN_at_the_lower_cutoff_eV": [1.93, 2.64], "notes": ["r²SCAN's search also met a minimum 0.43 eV under the start, with the defect 5.0 Å away and 4 of the atoms moved by over 0.5 Å."]}], "note_on_the_runs": "A run of rough relaxations has up to four, with the time of all and the steps of the longest.", "run_times": ["rough r²SCAN relaxations of a search, in our DFT code, 6 runs (163 atoms): 517 to 1,959 s each on 4 vCPUs (AMD EPYC, AMD EPYC 9755, Intel Xeon).", "rough r²SCAN bands, with their saddles and descents, in our DFT code, 15 runs (163 atoms): 292 to 5,190 s each on 4 vCPUs (AMD EPYC, AMD EPYC 9755, Intel Xeon).", "r²SCAN saddle search and single point, in our DFT code, 2 runs (163 atoms): 248 to 252 s each on 8 vCPUs (AMD EPYC).", "single points in HSE06, DD-PBE0, HISS, with the search for lower states, in our DFT code, 3 runs (163 atoms): 762 to 1,232 s each on 16 vCPUs (AMD EPYC, Intel Xeon).", "HSE06 saddle search and single point, in our DFT code (163 atoms): 745 s on 16 vCPUs (AMD EPYC).", "r²SCAN relaxation and single point, in our DFT code, 2 runs (163 atoms): 239 to 472 s each on 8 vCPUs (AMD EPYC 9755, Intel Xeon).", "single points in HSE06, DD-PBE0, HISS, with the search for lower states, in our DFT code (163 atoms): 54 s on one H100.", "HSE06 relaxation and single point, in our DFT code, 2 runs (163 atoms): 362 to 420 s each on 16 vCPUs (AMD EPYC).", "the whole cell's rough r²SCAN force constants, by finite differences, in our DFT code, 4 runs (163 atoms): 175 to 270 s each on one H100.", "HSE06 saddle search and single point, in our DFT code (163 atoms): 28 s on one H100.", "single points in r²SCAN, HSE06, DD-PBE0, HISS, with the search for lower states, in our DFT code, 2 runs (163 atoms): 40 to 42 s each on one H100."]}